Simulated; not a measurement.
{"formula": "Ra2CeAg5S6", "space_group": "C2/m", "property": "orbital make-up of the electronic states", "method": {"name": "r²SCAN, with Löwdin's projections of the states", "program": "our DFT code", "known_error": "In our tests on 61 crystals, our DFT code and VASP agreed within 0.05 eV on a centre and 1 point on a share nine times in ten, but another choice of orbitals often changes a share by 10 to 60% of itself, and typically moves a centre by 0.1 eV, or by 0.3 for an early metal's d and 0.7 for a metal's p."}, "notes": ["Our DFT code projects the states on free atoms' orbitals, made orthogonal by Löwdin's method, and our own script averages over energy, so counts and shares are approximate.", "A shell's centre is the mean energy of the middle 80% of its filled states, over all its element's atoms, and its marks are the means around their 10% and 90% points. Its count includes its share of the bonds, so a formally empty shell has one too.", "Energies are from the valence-band top, and states are counted down to −12 eV, or −17 for Ce 5d and S 3p. A shell may have gaps between its marks, so its centre is a mean and needn't be a level. Weight in a distant band can pull a mark far out, and the centre too.", "The shares of the highest filled and the lowest empty state are means over any states that are degenerate with them. Those within 0.3 eV can differ, since a flatter band nearby can outweigh that state.", "The rest of the states lies in shells that aren't named, such as most elements' outer s, or in no orbital, as between the atoms. At the lowest empty state it is so large that the named shells are a poor description. Most metals' empty p shells aren't projected on, so their neighbours' counts and shares take in part of that weight.", "The empty d shell of Ra is projected on for the shares, and not for the counts.", "The d shells of Ra and Ce are wide enough to take in part of the neighbours' states, so their weight in the filled states can be too high.", "These states are calculated without spin–orbit coupling, which would split Ce 4f.", "The remaining notes are on the crystal's structure and ground state.", "Nearly all the compounds of Ra from which the hull is built are copies of like elements' compounds, so a missing competing phase is likelier than usual.", "r²SCAN leaves the 4f electron of trivalent Ce at the Fermi level, which can make an insulator a metal. A partly filled 4f shell has several states in r²SCAN, and a calculation can end in one that is up to 0.1 eV per atom above the lowest.", "r²SCAN can choose the wrong magnetic order, or give one to a crystal that really has none."], "caution": "The crystal's structure or ground state is in some doubt; see the notes after the results.", "values": {"filled_shells": {"Ag 4d": {"electrons_per_atom": 9.8, "centre_eV": -4.42, "lower_mark_eV": -5.6, "upper_mark_eV": -2.6}, "Ce 5d": {"electrons_per_atom": 1.8, "centre_eV": null, "lower_mark_eV": null, "upper_mark_eV": -2.3}, "Ce 4f": {"electrons_per_atom": 1.3, "centre_eV": -0.24, "lower_mark_eV": -2.3, "upper_mark_eV": 0.0}, "S 3p": {"electrons_per_atom": 5.0, "centre_eV": -3.35, "lower_mark_eV": -5.6, "upper_mark_eV": -1.6}}, "shares_within_0.3_eV_of_the_valence_band_top_percent": {"Ce 4f": 99}, "shares_within_0.3_eV_of_the_conduction_band_bottom_percent": {"Ce 4f": 83, "Ce 5d": 4, "Ra 6d": 4, "S 3p": 3, "Ag 4d": 1, "the rest": 5}, "shares_of_the_highest_filled_state_percent": {"Ce 4f": 99, "S 3p": 1}, "shares_of_the_lowest_empty_state_percent": {"S 3p": 12, "Ag 4d": 8, "Ce 5d": 2, "the rest": 79}}, "structure": {"cell": {"a": 14.181, "b": 4.32, "c": 11.234, "beta": 93.86}, "sites": [["Ag", "2a", 0, 0, 0], ["Ag", "4i", 0.0227, 0, 0.2532], ["Ag", "4i", 0.3621, 0, 0.0375], ["Ra", "4i", 0.2496, 0, 0.7125], ["Ce", "2d", 0, 0.5, 0.5], ["S", "4i", 0.1285, 0, 0.4496], ["S", "4i", 0.1582, 0, 0.0917], ["S", "4i", 0.4208, 0, 0.2582]], "relaxed_in": "r²SCAN", "starting_structure": "a guess, made by putting other elements into another crystal's structure, with its cell estimated from like compounds, by learned potentials and a fit to DFT's volumes"}, "ground_state": {"method": "r²SCAN", "program": "our DFT code", "energy_above_hull_meV_per_atom": 0, "magnetic_order": "antiferromagnetic", "kind_of_order_is_decided_in_this_method": false}, "notes_on_the_results": {"notes": ["Part of Ce 5d lies far down, among the s bands, which pull its lower mark down to −13.0 eV, and can pull its centre too, which comes out at −4.55 eV, so neither is given as a value.", "The remaining notes are on the crystal's structure and ground state.", "The magnetic order is undecided, since the lowest states are too close to rank with confidence.", "Beside the open 4f shell of trivalent Ce, the gap in r²SCAN usually opens at the 4f levels, and one of this size was typically a third of HSE06's in our tests."]}, "run_times": {"this_property": ["Our DFT code, r²SCAN single point with density of states, 2 runs (28 atoms, 48 k-points, 280-point k-mesh for the density of states, spin-polarised): 22 min each on 16 vCPUs (Intel Xeon).", "Of these, the runs added for the analysis of the shells (methods run: r²SCAN) used 5.9 vCPU-hours.", "Of these, the runs added for the analysis of the band edges (methods run: r²SCAN) used 5.8 vCPU-hours.", "A calculation may also rest on runs that weren't added for it."]}}